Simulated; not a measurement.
{"formula": "CsAc(SO4)2", "space_group": "P2_1/m", "property": "effective masses", "method": {"name": "r²SCAN without spin–orbit coupling or phonons, as the bare bands' conductivity masses, averaged over each edge's carriers at 300 K", "program": "The DFT code and BoltzTraP2 26.3.1"}, "notes": ["A carrier's mass is the harmonic mean over directions.", "The distance to the next band is the least at one k-point, among the states within 0.1 eV of the edge.", "Coordinates of k are in the reciprocal axes of the conventional cell.", "The remaining notes are on the crystal's structure and ground state.", "The gap in r²SCAN is typically 20 to 30% too narrow, by our tests."], "caution": "Some of these results are doubtful; see the notes after them.", "values": {"electron_mass_mₑ": 0.51, "electron_masses_by_direction_mₑ": {"along b": 0.5, "at 7° from the normal to the bc plane": 0.51, "at 7° from c": 0.52}, "electron_density_of_states_mass_mₑ": 0.5, "effective_density_of_conduction_states_at_300_K_per_cm3": 8.9e+18, "conduction_bottom_at": "Γ", "distance_to_the_next_conduction_band_eV": 0.61, "hole_mass_mₑ": 7.1, "hole_masses_by_direction_mₑ": {"at 7° from a": 3.6, "at 7° from the normal to the ab plane": 10, "along b": 21}, "hole_density_of_states_mass_mₑ": 8.8, "effective_density_of_valence_states_at_300_K_per_cm3": 6.6e+20, "valence_top_at": "near k = (0, 0.12, 0.5)", "distance_to_the_next_valence_band_eV": 0.0}, "structure": {"cell": {"a": 7.467, "b": 5.541, "c": 9.753, "beta": 100.59}, "sites": [["Cs", "2e", 0.1887, 0.25, 0.1913], ["Ac", "2e", 0.3088, 0.25, 0.7222], ["S", "2e", 0.6894, 0.25, 0.0763], ["S", "2e", 0.7766, 0.25, 0.5694], ["O", "2e", 0.5646, 0.25, 0.9411], ["O", "2e", 0.5901, 0.25, 0.1959], ["O", "2e", 0.6228, 0.25, 0.6464], ["O", "2e", 0.9494, 0.25, 0.6719], ["O", "4f", 0.1952, 0.5303, 0.9103], ["O", "4f", 0.2333, 0.5309, 0.5174]], "relaxed_in": "r²SCAN", "starting_structure": "a guess, made by putting other elements into another crystal's structure, and relaxing or resizing it with learned potentials"}, "ground_state": {"method": "r²SCAN", "program": "dft", "energy_above_hull_meV_per_atom": 0, "magnetic_order": "none"}, "notes_on_the_results": {"notes": ["The remaining notes are on the crystal's structure and ground state.", "The crystal's relaxation began in space group P-1 with 24 atoms in the primitive cell, and ended within 0.03 Å of the higher symmetry of space group P2_1/m."], "on_the_method": {"known_error": "We have no test on bands as narrow as its holes', whose masses depend strongly on the functional, and whose real carriers often hop as small polarons, while in our tests the electrons' masses of 12 semiconductors were 8% off HSE06's."}}, "run_times": {"this_property": ["r²SCAN single point with band energies, 5 runs (24 atoms, 24 k-points): from 34 s (bands at 74 k-points) to 2.2 min (bands at 308 k-points) on 16 vCPUs (Intel Xeon), summing to 7.3 min.", "r²SCAN single point with band energies (24 atoms, 24 k-points, bands at 1 k-point): 65 s on 4 vCPUs (Intel Xeon).", "BoltzTraP2, band interpolation and Boltzmann transport (24 atoms, 12 bands, 555 irreducible k-points): 12 s on 4 vCPUs (AMD EPYC).", "Together these used 2.0 vCPU-hours."]}}